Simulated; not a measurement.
{"material": "P6₃/mmc BN(0001) on C2/m Ga₄GeO₈(20-1)", "family": "junctions of semiconductors and insulators", "design": {"substrate": "Ga4GeO8", "film": "BN", "fit": 1}, "method": "One abrupt interface between two stoichiometric slabs in vacuum, at 0 K, with the film strained to the substrate. Indices are on the axes of each space group's standard setting. Each crystal was relaxed beforehand in r²SCAN+rVV10 in VASP. The learned potential PET-MAD ranked its faces and endings, and with D3 chose the arrangement, and but for magnetic metals and some other magnets set the film's thinning and inner displacements and each slab's far face, which DFT holds as they are. r²SCAN+rVV10 in our DFT code (PAW, 480 eV, dipole correction) relaxed up to 6 Å on each side of the interface, and the same atoms of each slab alone, for up to three pairs of endings. The values are those of the pair with the highest work of separation less the cost of its two cuts, which is the potential's less what the bare slabs gain in DFT. Band edges are those of the unstrained bulk crystals in HSE06, plus any spin–orbit shift from r²SCAN in VASP, lined up by the atoms' potentials in each slab's middle, and followed to the interface along any field there.", "check_against_measurements": {"summary": "The valence offsets were compared with published measurements on 103 pairs, whatever face was measured, and the conduction offsets on 40, many of them derived from measured gaps. They were 0.91 and 0.93 eV off (root mean square). Half of the valence offsets were within 0.38 eV, but 19 missed by over 1 eV, and the worst by 3.9 eV. Sorted afterwards, those with a face that is said to be made neutral by a partly filled plane, or with a warning of a field, did no better than predicting no change, and those with a gap of over 6 eV were about 1.2 eV off. The work and the dipole are unchecked. About a fifth of the library was added after this comparison: most of its magnets, ordered alloys and semimetals, every crystal of over 24 atoms, and those with Pr, Nd or a noble gas.", "properties": {"valence offset": {"bar": "missed, with a mean error in a change of 0.92 eV, against a bar of 0.35 and 1.76 for predicting no change", "least_change_taken_as_resolved": "0.95 eV"}, "conduction offset": {"bar": "missed, with a mean error in a change of 0.70 eV, against a bar of 0.35 and 1.42 for predicting no change", "least_change_taken_as_resolved": "0.95 eV"}}}, "known_limit": "Our DFT code often warns that a k-mesh, which is shifted off Γ, lacks the crystal's symmetry. For 107 bulk crystals with that warning, the HSE06 gaps were within 0.1 eV of VASP's. Its effect on the slabs is untested.", "warnings": ["Nothing tests how far the two crystals would react in time, or whether this interface could be grown. Other faces, endings or oxygen contents can give very different values."], "caution": "Some of these results are doubtful; see the notes after them.", "substrate": {"formula": "Ga4GeO8", "space_group": "C2/m", "lattice_lengths_A": [12.183, 3.007, 9.402], "face": "(20-1)", "cells_in_the_ending": 1, "outer_planes_before_relaxing": "O, Ga at 1.0 Å, GaO₂ at 2.2 Å, O at 2.6 Å", "on_the_relaxed_bare_face": "each element's outermost atom lies at a depth of 0.0 Å for O, 0.9 Å for Ga and 3.1 Å for Ge", "hse06_gap_eV": 4.25, "r2scan_rvv10_gap_without_spin_orbit_coupling_eV": 3.02, "spin_orbit_coupling_included": true, "bare_ionisation_energy_eV": 10.05, "bare_electron_affinity_eV": 5.8}, "film": {"formula": "BN", "space_group": "P6_3/mmc", "lattice_lengths_A": [2.502, 2.502, 6.471], "face": "(0001)", "cells_in_the_ending": 1, "outer_planes_before_relaxing": "BN, BN at 3.2 Å", "on_the_relaxed_bare_face": "each element's outermost atom lies at a depth of 0.0 Å for B and 0.0 Å for N", "note": "The lattice lengths are the unstrained crystal's, and the bare levels the strained film's.", "hse06_gap_eV": 5.52, "r2scan_rvv10_gap_without_spin_orbit_coupling_eV": 4.72, "spin_orbit_coupling_included": false, "bare_ionisation_energy_eV": 6.52, "bare_electron_affinity_eV": 1.01}, "fit": "13 cells of BN(0001) on 3 of Ga₄GeO₈(20-1), with [2-750] along [132], in 69.6 Å² and 273 atoms; the film is strained by +0.0% and −1.2% in the plane and −0.1% along its normal", "values": {"valence_offset_eV": 3.45, "conduction_offset_eV": 4.72, "work_of_separation_J_per_m2": 0.21, "shortest_distance_across_A": 2.74, "interface_dipole_eV": -0.07, "alignment": "staggered (type II), with the lower conduction edge in Ga₄GeO₈ and the higher valence edge in BN"}, "standard_errors": {"valence_offset_eV": 0.2, "conduction_offset_eV": 0.2, "interface_dipole_eV": 0.2}, "definitions": {"valence_offset_eV": "The film's valence edge less the substrate's.", "conduction_offset_eV": "The film's conduction edge less the substrate's.", "work_of_separation_J_per_m2": "The energy to part the interface into two relaxed slabs, with the film still strained.", "shortest_distance_across_A": "The shortest distance between an atom of the substrate and one of the film.", "interface_dipole_eV": "How far joining raises the film's levels against the substrate's, from where a common vacuum level puts them.", "standard_errors": "Rough allowances for tied endings, a field in a slab, charge in r²SCAN's bands or a semimetal's gap on the k-mesh. They aren't statistical, and leave out the method's own error."}, "search": ["the learned potential PET-MAD, with D3's dispersion, relaxed 32 placings, and has a work of separation of 0.41 J/m² for this one", "Ga₄GeO₈ ends, before relaxing and in one cell of its face, in O, Ga at 1.0 Å, GaO₂ at 2.2 Å, O at 2.6 Å", "BN ends, before relaxing and in one cell of its face, in BN, BN at 3.2 Å"], "other_endings": [], "bonding": "shortest distance across 2.74 Å (B–O, the film's atom first); contacts within 1.17 times their covalent radii and 0.7 Å of both atoms' shortest: none", "structure": {"cell_A": [[-4.511, -7.718, 0.0], [4.511, -7.718, 0.0], [0.0, 0.0, 51.2]], "symbols": "O Ga O O Ga O Ge O Ga O O Ga O O Ga O O Ga O Ge O Ga O O Ga O O Ga O O Ga O Ge O Ga O O Ga O O Ga O O Ga O Ge O Ga O O Ga O O Ga O O Ga O Ge O Ga O O Ga O O Ga O O Ga O Ge O Ga O O Ga O O Ga O O Ga O Ge O Ga O O Ga O O Ga O O Ga O Ge O Ga O O Ga O O Ga O O Ga O Ge O Ga O O Ga O B N B N B N B N B N B N B N B N B N B N B N B N B N B N B N B N B N B N B N B N B N B N B N B N B N B N B N B N B N B N B N B N B N B N B N B N B N B N B N B N B N B N B N B N B N B N B N B N B N B N B N B N B N B N B N B N B N B N B N B N B N B N B N B N B N B N B N B N B N B N B N B N B N B N B N B N B N B N", "substrate_atoms": 117, "positions_from_the_learned_potential_A": [[-1.5, -6.62, 6.7], [0.0, -6.8, 7.58], [3.0, -8.34, 8.73], [-0.0, -5.35, 8.93], [-1.51, -4.06, 9.15], [-0.0, -2.87, 9.05], [-0.0, -1.13, 9.79], [-1.51, -7.18, 10.61], [-0.0, -6.05, 10.87], [-1.5, -4.61, 11.02], [3.01, -9.4, 10.95], [-1.5, -3.09, 12.13], [0.0, -6.18, 12.82], [0.0, -3.14, 13.15], [-1.5, -6.27, 13.84], [0.0, -0.1, 14.85], [-1.5, -4.78, 14.98], [0.0, -3.41, 15.07], [3.01, -9.98, 15.39], [3.01, -8.25, 16.02], [0.0, -6.53, 16.64], [-1.5, -5.38, 16.96], [0.0, -4.01, 17.05], [-0.0, -0.98, 17.18], [-0.0, -2.52, 18.19], [-1.5, -5.65, 18.88], [-1.5, -2.61, 19.22], [0.0, -5.71, 19.89], [-0.0, -7.11, 21.09], [-0.0, -4.2, 21.02], [-1.51, -2.75, 21.14], [-0.0, -1.63, 21.45], [-1.5, -7.67, 22.24], [-1.5, -5.94, 22.99], [-0.0, -4.75, 22.88], [-1.51, -3.45, 23.12], [3.01, -8.17, 23.32], [3.01, -9.72, 24.42], [-0.0, -2.14, 25.34], [1.5, -6.62, 6.7], [3.01, -6.8, 7.58], [-3.01, -8.34, 8.73], [3.01, -5.35, 8.93], [1.5, -4.06, 9.15], [-1.51, -10.58, 9.05], [-1.51, -8.85, 9.79], [1.5, -7.18, 10.61], [3.0, -6.05, 10.87], [1.5, -4.61, 11.02], [-3.01, -9.4, 10.95], [1.5, -3.09, 12.13], [3.01, -6.18, 12.82], [-1.5, -10.86, 13.15], [1.5, -6.27, 13.84], [-1.5, -7.81, 14.85], [1.5, -4.78, 14.98], [-1.5, -11.13, 15.07], [-3.01, -9.98, 15.39], [-3.01, -8.25, 16.02], [3.01, -6.53, 16.64], [1.5, -5.38, 16.96], [-1.5, -11.73, 17.05], [-1.5, -8.69, 17.18], [-1.5, -10.24, 18.19], [1.5, -5.65, 18.88], [1.5, -2.61, 19.22], [3.01, -5.71, 19.89], [3.01, -7.11, 21.09], [-1.5, -11.92, 21.02], [1.5, -2.75, 21.14], [-1.5, -9.35, 21.45], [1.5, -7.67, 22.24], [1.5, -5.94, 22.99], [-1.5, -12.46, 22.87], [1.5, -3.45, 23.12], [-3.01, -8.17, 23.32], [-3.01, -9.72, 24.42], [-1.51, -9.86, 25.34], [-0.0, -14.33, 6.7], [-3.01, -6.8, 7.58], [-0.0, -8.34, 8.73], [-3.01, -5.35, 8.93], [-0.0, -11.78, 9.15], [1.5, -10.58, 9.05], [1.5, -8.85, 9.79], [-0.0, -14.9, 10.61], [-3.01, -6.05, 10.87], [0.0, -12.32, 11.02], [-0.0, -9.4, 10.95], [0.0, -10.81, 12.13], [-3.01, -6.18, 12.82], [1.5, -10.86, 13.15], [0.0, -13.99, 13.84], [1.5, -7.81, 14.85], [0.0, -12.5, 14.98], [1.5, -11.13, 15.07], [-0.0, -9.98, 15.39], [-0.0, -8.25, 16.02], [-3.01, -6.53, 16.64], [0.0, -13.1, 16.96], [1.5, -11.73, 17.05], [1.5, -8.69, 17.18], [1.5, -10.24, 18.19], [0.0, -13.36, 18.88], [0.0, -10.33, 19.22], [-3.01, -5.71, 19.89], [-3.01, -7.12, 21.09], [1.5, -11.92, 21.02], [-0.0, -10.47, 21.14], [1.5, -9.35, 21.45], [0.0, -15.39, 22.24], [0.0, -13.66, 22.99], [1.5, -12.46, 22.88], [-0.0, -11.17, 23.12], [-0.0, -8.17, 23.32], [-0.0, -9.72, 24.42], [1.5, -9.85, 25.34], [0.19, -6.45, 44.5], [1.58, -6.84, 44.5], [1.57, -6.87, 41.18], [0.18, -6.47, 41.18], [0.19, -6.46, 37.84], [1.57, -6.85, 37.84], [1.57, -6.85, 34.6], [0.18, -6.46, 34.6], [0.18, -6.47, 31.26], [1.57, -6.86, 31.27], [1.58, -6.88, 27.93], [0.19, -6.49, 27.9], [-1.54, -4.67, 44.5], [-0.16, -5.06, 44.5], [-0.17, -5.09, 41.18], [-1.55, -4.69, 41.18], [-1.55, -4.68, 37.84], [-0.16, -5.07, 37.84], [-0.17, -5.07, 34.6], [-1.55, -4.68, 34.6], [-1.55, -4.69, 31.26], [-0.17, -5.08, 31.27], [-0.16, -5.09, 27.91], [-1.54, -4.7, 27.94], [1.23, -10.61, 44.5], [-1.89, -3.28, 44.5], [-1.9, -3.31, 41.18], [1.22, -10.63, 41.18], [1.23, -10.61, 37.84], [-1.9, -3.29, 37.84], [-1.9, -3.29, 34.6], [1.22, -10.62, 34.6], [1.22, -10.62, 31.26], [-1.9, -3.3, 31.27], [-1.89, -3.31, 28.04], [1.23, -10.65, 28.1], [0.89, -4.08, 44.5], [2.27, -4.47, 44.5], [2.26, -4.49, 41.18], [0.88, -4.1, 41.18], [0.88, -4.08, 37.84], [2.27, -4.48, 37.84], [2.26, -4.48, 34.6], [0.88, -4.08, 34.6], [0.88, -4.09, 31.26], [2.26, -4.49, 31.26], [2.28, -4.5, 27.93], [0.89, -4.11, 27.92], [-0.85, -2.3, 44.5], [0.54, -2.69, 44.5], [0.53, -2.71, 41.18], [-0.86, -2.32, 41.18], [-0.85, -2.3, 37.84], [0.53, -2.69, 37.84], [0.53, -2.7, 34.6], [-0.86, -2.3, 34.6], [-0.86, -2.31, 31.26], [0.53, -2.71, 31.27], [0.53, -2.72, 27.97], [-0.85, -2.33, 28.08], [1.93, -8.23, 44.5], [3.31, -8.62, 44.5], [3.3, -8.65, 41.18], [1.92, -8.26, 41.18], [1.92, -8.24, 37.84], [3.31, -8.63, 37.84], [3.3, -8.63, 34.6], [1.92, -8.24, 34.6], [1.92, -8.25, 31.26], [3.3, -8.64, 31.27], [3.31, -8.67, 28.02], [1.93, -8.27, 28.01], [-2.93, -9.42, 44.5], [-1.54, -9.81, 44.5], [-1.56, -9.84, 41.18], [-2.94, -9.44, 41.18], [-2.94, -9.42, 37.84], [-1.55, -9.82, 37.84], [-1.56, -9.82, 34.6], [-2.94, -9.43, 34.6], [-2.94, -9.44, 31.26], [-1.56, -9.83, 31.26], [-1.54, -9.85, 27.95], [-2.93, -9.46, 28.0], [4.36, -7.64, 44.5], [-3.28, -8.03, 44.5], [-3.29, -8.05, 41.18], [4.34, -7.66, 41.18], [4.35, -7.64, 37.84], [-3.29, -8.04, 37.84], [-3.29, -8.04, 34.6], [4.35, -7.65, 34.6], [4.34, -7.66, 31.26], [-3.29, -8.05, 31.26], [-3.28, -8.07, 27.96], [4.36, -7.68, 27.97], [2.62, -5.86, 44.5], [-0.5, -13.97, 44.5], [-0.52, -13.99, 41.18], [2.61, -5.88, 41.18], [2.62, -5.86, 37.84], [-0.51, -13.97, 37.84], [-0.51, -13.98, 34.6], [2.61, -5.87, 34.6], [2.61, -5.88, 31.26], [-0.51, -13.99, 31.27], [-0.5, -14.01, 27.94], [2.62, -5.89, 27.91], [-2.24, -7.04, 44.5], [-0.85, -7.44, 44.5], [-0.86, -7.46, 41.18], [-2.25, -7.07, 41.18], [-2.24, -7.05, 37.84], [-0.86, -7.44, 37.84], [-0.86, -7.45, 34.6], [-2.25, -7.05, 34.6], [-2.25, -7.06, 31.26], [-0.86, -7.46, 31.26], [-0.85, -7.48, 27.92], [-2.24, -7.08, 27.92], [0.54, -12.98, 44.5], [-2.59, -5.66, 44.5], [-2.6, -5.68, 41.18], [0.53, -13.0, 41.18], [0.53, -12.99, 37.84], [-2.59, -5.66, 37.84], [-2.6, -5.67, 34.6], [0.53, -12.99, 34.6], [0.53, -13.0, 31.26], [-2.6, -5.67, 31.27], [-2.58, -5.69, 27.93], [0.54, -13.02, 27.95], [-1.2, -11.2, 44.5], [0.19, -11.59, 44.5], [0.18, -11.62, 41.18], [-1.21, -11.22, 41.18], [-1.2, -11.21, 37.84], [0.18, -11.6, 37.84], [0.18, -11.6, 34.6], [-1.21, -11.21, 34.6], [-1.21, -11.22, 31.26], [0.18, -11.61, 31.27], [0.19, -11.63, 28.01], [-1.19, -11.24, 28.0], [-0.5, -8.83, 44.5], [0.88, -9.22, 44.5], [0.87, -9.24, 41.18], [-0.51, -8.85, 41.18], [-0.51, -8.83, 37.84], [0.88, -9.22, 37.84], [0.87, -9.23, 34.6], [-0.51, -8.83, 34.6], [-0.51, -8.84, 31.26], [0.87, -9.24, 31.27], [0.89, -9.26, 28.01], [-0.5, -8.86, 27.99]], "relaxed_positions_A": [[-1.5, -6.62, 6.7], [0.0, -6.8, 7.58], [3.0, -8.34, 8.73], [-0.0, -5.35, 8.93], [-1.51, -4.06, 9.15], [-0.0, -2.87, 9.05], [-0.0, -1.13, 9.79], [-1.51, -7.18, 10.61], [-0.0, -6.05, 10.87], [-1.5, -4.61, 11.02], [3.01, -9.4, 10.95], [-1.5, -3.09, 12.13], [0.0, -6.18, 12.82], [0.0, -3.14, 13.15], [-1.5, -6.27, 13.84], [0.0, -0.1, 14.85], [-1.5, -4.78, 14.98], [0.0, -3.41, 15.07], [3.01, -9.98, 15.39], [3.01, -8.25, 16.02], [0.0, -6.53, 16.64], [-1.5, -5.38, 16.96], [0.0, -4.01, 17.05], [0.0, -0.98, 17.18], [0.0, -2.52, 18.19], [-1.5, -5.65, 18.88], [-1.5, -2.61, 19.22], [0.0, -5.71, 19.9], [0.0, -7.13, 21.07], [-0.0, -4.2, 21.01], [-1.5, -2.75, 21.15], [0.0, -1.62, 21.42], [-1.5, -7.67, 22.23], [-1.5, -5.93, 22.95], [0.0, -4.74, 22.88], [-1.5, -3.45, 23.09], [3.01, -8.17, 23.29], [3.01, -9.71, 24.43], [0.0, -2.19, 25.29], [1.5, -6.62, 6.7], [3.01, -6.8, 7.58], [-3.01, -8.34, 8.73], [3.01, -5.35, 8.93], [1.5, -4.06, 9.15], [-1.51, -10.58, 9.05], [-1.51, -8.85, 9.79], [1.5, -7.18, 10.61], [3.0, -6.05, 10.87], [1.5, -4.61, 11.02], [-3.01, -9.4, 10.95], [1.5, -3.09, 12.13], [3.01, -6.18, 12.82], [-1.5, -10.86, 13.15], [1.5, -6.27, 13.84], [-1.5, -7.81, 14.85], [1.5, -4.78, 14.98], [-1.5, -11.13, 15.07], [-3.01, -9.98, 15.39], [-3.01, -8.25, 16.02], [3.01, -6.53, 16.64], [1.5, -5.38, 16.96], [-1.5, -11.73, 17.05], [-1.5, -8.69, 17.18], [-1.5, -10.24, 18.19], [1.5, -5.65, 18.88], [1.5, -2.61, 19.22], [3.01, -5.71, 19.9], [3.01, -7.13, 21.07], [-1.5, -11.92, 21.01], [1.5, -2.75, 21.15], [-1.5, -9.34, 21.42], [1.51, -7.67, 22.23], [1.5, -5.93, 22.96], [-1.5, -12.45, 22.88], [1.5, -3.45, 23.09], [-3.0, -8.17, 23.29], [-3.0, -9.71, 24.42], [-1.5, -9.92, 25.29], [-0.0, -14.33, 6.7], [-3.01, -6.8, 7.58], [-0.0, -8.34, 8.73], [-3.01, -5.35, 8.93], [-0.0, -11.78, 9.15], [1.5, -10.58, 9.05], [1.5, -8.85, 9.79], [-0.0, -14.9, 10.61], [-3.01, -6.05, 10.87], [0.0, -12.32, 11.02], [-0.0, -9.4, 10.95], [0.0, -10.81, 12.13], [-3.01, -6.18, 12.82], [1.5, -10.86, 13.15], [0.0, -13.99, 13.84], [1.5, -7.81, 14.85], [0.0, -12.5, 14.98], [1.5, -11.13, 15.07], [0.0, -9.98, 15.39], [0.0, -8.25, 16.02], [-3.01, -6.53, 16.64], [0.0, -13.1, 16.96], [1.5, -11.73, 17.05], [1.5, -8.69, 17.18], [1.5, -10.24, 18.19], [0.0, -13.36, 18.88], [0.0, -10.33, 19.22], [-3.01, -5.71, 19.9], [-3.01, -7.13, 21.07], [1.5, -11.91, 21.01], [0.0, -10.47, 21.15], [1.5, -9.34, 21.42], [0.0, -15.39, 22.23], [0.0, -13.65, 22.95], [1.5, -12.45, 22.88], [0.0, -11.16, 23.09], [0.0, -8.17, 23.29], [0.0, -9.71, 24.43], [1.51, -9.91, 25.3], [0.21, -6.47, 44.49], [1.59, -6.86, 44.49], [1.58, -6.88, 41.16], [0.19, -6.49, 41.16], [0.2, -6.47, 37.82], [1.59, -6.86, 37.82], [1.58, -6.87, 34.59], [0.19, -6.47, 34.59], [0.18, -6.47, 31.27], [1.56, -6.86, 31.27], [1.57, -6.89, 27.97], [0.19, -6.49, 27.93], [-1.53, -4.68, 44.49], [-0.14, -5.08, 44.49], [-0.15, -5.1, 41.16], [-1.54, -4.71, 41.16], [-1.54, -4.69, 37.82], [-0.15, -5.08, 37.82], [-0.15, -5.09, 34.59], [-1.54, -4.69, 34.59], [-1.56, -4.69, 31.27], [-0.17, -5.08, 31.27], [-0.16, -5.1, 27.96], [-1.55, -4.71, 27.97], [1.25, -10.62, 44.49], [-1.88, -3.3, 44.49], [-1.89, -3.32, 41.16], [1.24, -10.64, 41.16], [1.24, -10.63, 37.82], [-1.88, -3.3, 37.82], [-1.89, -3.31, 34.59], [1.24, -10.63, 34.59], [1.22, -10.62, 31.29], [-1.9, -3.3, 31.29], [-1.9, -3.32, 28.08], [1.23, -10.65, 28.14], [0.9, -4.09, 44.49], [2.29, -4.48, 44.49], [2.27, -4.51, 41.16], [0.89, -4.11, 41.16], [0.89, -4.1, 37.82], [2.28, -4.49, 37.82], [2.27, -4.49, 34.59], [0.89, -4.1, 34.59], [0.87, -4.09, 31.27], [2.26, -4.49, 31.27], [2.27, -4.51, 27.99], [0.88, -4.12, 27.98], [-0.83, -2.31, 44.49], [0.55, -2.7, 44.49], [0.54, -2.73, 41.16], [-0.85, -2.33, 41.16], [-0.84, -2.32, 37.82], [0.54, -2.71, 37.82], [0.54, -2.71, 34.59], [-0.85, -2.32, 34.59], [-0.86, -2.31, 31.28], [0.52, -2.71, 31.28], [0.53, -2.73, 28.04], [-0.86, -2.34, 28.11], [1.94, -8.25, 44.49], [3.33, -8.64, 44.49], [3.32, -8.66, 41.16], [1.93, -8.27, 41.16], [1.93, -8.25, 37.82], [3.32, -8.65, 37.82], [3.32, -8.65, 34.59], [1.93, -8.26, 34.59], [1.91, -8.25, 31.28], [3.3, -8.64, 31.28], [3.31, -8.67, 28.06], [1.92, -8.27, 28.05], [-2.92, -9.43, 44.49], [-1.53, -9.83, 44.49], [-1.54, -9.85, 41.16], [-2.93, -9.46, 41.16], [-2.92, -9.44, 37.82], [-1.54, -9.83, 37.82], [-1.54, -9.84, 34.59], [-2.93, -9.44, 34.59], [-2.94, -9.44, 31.28], [-1.56, -9.83, 31.28], [-1.55, -9.86, 28.03], [-2.94, -9.46, 28.04], [4.37, -7.65, 44.49], [-3.27, -8.05, 44.49], [-3.28, -8.07, 41.16], [4.36, -7.68, 41.16], [4.36, -7.66, 37.82], [-3.27, -8.05, 37.82], [-3.28, -8.05, 34.59], [4.36, -7.66, 34.59], [4.34, -7.66, 31.27], [-3.29, -8.05, 31.27], [-3.28, -8.08, 28.0], [4.35, -7.68, 27.99], [2.64, -5.87, 44.49], [-0.49, -13.98, 44.49], [-0.5, -14.01, 41.16], [2.62, -5.9, 41.16], [2.63, -5.88, 37.82], [-0.5, -13.99, 37.82], [-0.5, -13.99, 34.59], [2.62, -5.88, 34.59], [2.61, -5.87, 31.27], [-0.52, -13.98, 31.27], [-0.51, -14.01, 27.97], [2.62, -5.9, 27.95], [-2.22, -7.06, 44.49], [-0.84, -7.45, 44.49], [-0.85, -7.48, 41.16], [-2.23, -7.08, 41.16], [-2.23, -7.06, 37.82], [-0.84, -7.46, 37.82], [-0.85, -7.46, 34.59], [-2.23, -7.07, 34.59], [-2.25, -7.06, 31.27], [-0.86, -7.45, 31.27], [-0.85, -7.49, 27.97], [-2.24, -7.09, 27.94], [0.55, -13.0, 44.49], [-2.57, -5.67, 44.49], [-2.58, -5.69, 41.16], [0.54, -13.02, 41.16], [0.55, -13.0, 37.82], [-2.58, -5.68, 37.82], [-2.58, -5.68, 34.59], [0.54, -13.0, 34.59], [0.53, -13.0, 31.27], [-2.6, -5.67, 31.27], [-2.59, -5.7, 27.96], [0.54, -13.02, 27.97], [-1.18, -11.21, 44.49], [0.2, -11.61, 44.49], [0.19, -11.63, 41.16], [-1.19, -11.24, 41.16], [-1.19, -11.22, 37.82], [0.2, -11.61, 37.82], [0.19, -11.62, 34.59], [-1.19, -11.22, 34.59], [-1.21, -11.22, 31.28], [0.18, -11.61, 31.28], [0.19, -11.63, 28.06], [-1.2, -11.25, 28.05], [-0.49, -8.84, 44.49], [0.9, -9.23, 44.49], [0.89, -9.26, 41.16], [-0.5, -8.86, 41.16], [-0.49, -8.85, 37.82], [0.89, -9.24, 37.82], [0.89, -9.24, 34.59], [-0.5, -8.85, 34.59], [-0.51, -8.84, 31.28], [0.87, -9.24, 31.29], [0.88, -9.27, 28.08], [-0.5, -8.87, 28.04]], "largest_force_eV_per_A": 0.02}, "notes_on_the_results": {"warnings": ["In r²SCAN's narrower gaps the two crystals' bands overlap, so charge that passes between them may make the offsets too small."]}, "run_times": ["structure search with the learned potential PET-MAD and D3 (273 atoms): 1,088 s on 16 vCPUs (AMD EPYC).", "r²SCAN+rVV10 potentials and edges of a bulk crystal in our DFT code, 2 runs (4 to 13 atoms): 3 to 10 s each on 16 vCPUs (AMD EPYC, Intel Xeon).", "HSE06 band edges of a bulk crystal in our DFT code, 2 runs (4 to 13 atoms): 4 to 13 s each on 16 vCPUs (AMD EPYC, Intel Xeon).", "r²SCAN+rVV10 relaxation of a slab in our DFT code, 3 runs (117 to 273 atoms): 56 to 801 s each on 16 vCPUs (Intel Xeon).", "r²SCAN+rVV10 single point of a slab in our DFT code (273 atoms): 185 s on 60 vCPUs (AMD EPYC).", "r²SCAN+rVV10 single point of a slab in our DFT code, 2 runs (117 to 156 atoms): 78 to 163 s each on 16 vCPUs (Intel Xeon)."]}